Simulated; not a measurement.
{"material": "P4/mmm CoPt(001) on Cm AlGa₃N₄(010) [wurtzite (11-20)]", "family": "metals on semiconductors and insulators", "design": {"substrate": "AlGa3N4", "film": "CoPt", "fit": 1}, "method": "One abrupt interface between two stoichiometric slabs in vacuum, at 0 K, with the film strained to the substrate. Indices are on the axes of each space group's standard setting. Each crystal was relaxed beforehand in r²SCAN+rVV10 in VASP. The learned potential PET-MAD ranked its faces and endings, and with D3 chose the arrangement, and but for magnetic metals and some other magnets set the film's thinning and inner displacements and each slab's far face, which DFT holds as they are. r²SCAN+rVV10 in our DFT code (PAW, 480 eV, dipole correction) relaxed up to 6 Å on each side of the interface, and the same atoms of each slab alone, for up to three pairs of endings. The values are those of the pair with the highest work of separation less the cost of its two cuts, which is the potential's less what the bare slabs gain in DFT. Band edges are those of the unstrained bulk crystals in HSE06, plus any spin–orbit shift from r²SCAN in VASP, lined up by the atoms' potentials in each slab's middle, and followed to the interface along any field there.", "check_against_measurements": {"summary": "The barriers were compared with published measurements on 249 pairs, whatever face was measured and with a pair's two barriers related by its measured gap, and were 0.45 eV off for electrons and 0.53 for holes (root mean square), with the largest misses on wide gaps. Their differences between two substrates under one metal beat predicting none, though for electrons only narrowly without the gaps of over 5 eV, but those between two metals on one substrate didn't: they were 0.44 eV off against 0.38, though 70% of those measured at 0.2 eV or more had the right sign. The works were compared with those of 62 pairs, mostly from liquid drops on ceramics or glass and then raised by 28% (the median by which the solid metals' calculated surface energies exceed their liquids' measured surface tensions), and were 0.76 J/m² too high on average, most of all on nitrides, SiC and diamond, and their differences were worse than predicting none (1.04 against 0.54 J/m²). The dipole is unchecked. Where two metals' barriers were calculated to differ by 0.65 eV or more, the measured difference was typically a third of that, so a ranking of metals is the calculation's, and may not hold in real contacts. The 25 electron barriers that were calculated at 0.6 eV or less, with 1.5 eV or more for holes, were 0.5 eV too low on average. About a fifth of the library was added after this comparison: most of its magnets, ordered alloys and semimetals, every crystal of over 24 atoms, and those with Pr, Nd or a noble gas. Eleven electron barriers with those metals, seven of them Cr's, were then 0.77 eV off, or 0.43 without Cr on BN, which was 2.2 eV too low. Three more were stopped unfinished.", "properties": {"electron barrier": {"bar": "missed, with an error in a change of substrate of 0.63 eV, against a bar of 0.40 and 1.31 for predicting no change", "least_change_taken_as_resolved": "0.65 eV"}, "hole barrier": {"bar": "missed, with an error in a change of substrate of 0.80 eV, against a bar of 0.40 and 1.71 for predicting no change", "least_change_taken_as_resolved": "0.8 eV"}}, "failed": {"a barrier's change between two metals on one substrate": "an error of 0.44 eV, against a bar of 0.40 and 0.38 for predicting no change", "work of separation": "an error in a change of 1.04 J/m², against a bar of 0.45 and 0.54 for predicting no change"}}, "known_limit": "Against measurements of liquid metals on crystals with a gap, this method's works of separation did worse than predicting no change. They are those of ideal, clean faces, and can be many times the measured ones, above all on diamond, SiC and nitrides. Our DFT code often warns that a k-mesh, which is shifted off Γ, lacks the crystal's symmetry. For 107 bulk crystals with that warning, the HSE06 gaps were within 0.1 eV of VASP's. Its effect on the slabs is untested.", "warnings": ["AlGa₃N₄ is a small ordered cell, which stands for a crystal whose mixed atoms are usually disordered. Its gap and band edges may differ from a random one's by a few tenths of an eV.", "Nothing tests how far the two crystals would react in time, or whether this interface could be grown. Other faces, endings or oxygen contents can give very different values."], "substrate": {"formula": "AlGa3N4", "space_group": "Cm", "lattice_lengths_A": [11.642, 3.161, 5.475], "face": "(010)", "cells_in_the_ending": 1, "outer_planes_before_relaxing": "AlGa₃N₄, AlGa₃N₄ at 1.6 Å", "on_the_relaxed_bare_face": "each element's outermost atom lies at a depth of 0.0 Å for N, 0.2 Å for Ga and 0.3 Å for Al", "hse06_gap_eV": 3.73, "r2scan_rvv10_gap_without_spin_orbit_coupling_eV": 2.87, "spin_orbit_coupling_included": true, "bare_ionisation_energy_eV": 6.68, "bare_electron_affinity_eV": 2.95}, "film": {"formula": "CoPt", "space_group": "P4/mmm", "lattice_lengths_A": [2.672, 2.672, 3.711], "face": "(001)", "cells_in_the_ending": 1, "outer_planes_before_relaxing": "Co, Pt at 1.9 Å", "on_the_relaxed_bare_face": "each element's outermost atom lies at a depth of 0.0 Å for Co and 1.8 Å for Pt", "note": "The lattice lengths are the unstrained crystal's, and the bare levels the strained film's.", "bare_work_function_eV": 4.6}, "fit": "8 cells of CoPt(001) on 1 of AlGa₃N₄(010), with [100] along [001], in 56.3 Å² and 160 atoms; the film is strained by +2.5% and −3.9% in the plane and +0.8% along its normal", "values": {"electron_barrier_eV": 1.41, "hole_barrier_eV": 2.32, "work_of_separation_J_per_m2": 2.52, "shortest_distance_across_A": 2.07, "interface_dipole_eV": 0.23}, "standard_errors": {}, "definitions": {"electron_barrier_eV": "The substrate's conduction edge less the Fermi level.", "hole_barrier_eV": "The Fermi level less the substrate's valence edge.", "work_of_separation_J_per_m2": "The energy to part the interface into two relaxed slabs, with the film still strained.", "shortest_distance_across_A": "The shortest distance between an atom of the substrate and one of the film.", "interface_dipole_eV": "How far joining raises the film's levels against the substrate's, from where a common vacuum level puts them."}, "search": ["the learned potential PET-MAD, with D3's dispersion, relaxed 32 placings of 2 pairs of endings, and has a work of separation of 3.19 J/m² for this one", "AlGa₃N₄ ends, before relaxing and in one cell of its face, in AlGa₃N₄, AlGa₃N₄ at 1.6 Å", "CoPt ends, before relaxing and in one cell of its face, in Co, Pt at 1.9 Å", "AlGa₃N₄'s indices are on its ordered cell's axes, and its (010) is the (11-20) face of its parent wurtzite", "the potential has no spin, and was given Ni in place of Co", "in the search, ferromagnetic CoPt kept its bulk's structure throughout"], "other_endings": ["in the same DFT with CoPt ending in Pt, Co at 1.9 Å, which ranks 0.14 J/m² behind: electron barrier 1.74 eV, hole barrier 2.00 eV, dipole +0.56 eV and work of separation 2.34 J/m², with a bare work function of 5.25 eV for CoPt and Pt–N nearest across (its joined cell's furthest atom, of N, moved 0.15 Å)"], "bonding": "shortest distance across 2.07 Å (Co–N, the film's atom first); contacts within 1.17 times their covalent radii and 0.7 Å of both atoms' shortest: Co–N 7.1 per nm² at 2.07–2.12 Å, Co–Ga 10.7 per nm² at 2.34–2.48 Å, Co–Al 3.6 per nm² at 2.39–2.54 Å", "structure": {"cell_A": [[5.475, 0.0, 0.0], [0.001, 10.274, 0.0], [0.0, 0.0, 46.08]], "symbols": "Ga Ga Ga Al N N N N Ga Ga Ga Al N N N N Ga Ga Ga Al N N N N Ga Ga Ga Al N N N N Ga Ga Ga Al N N N N Ga Ga Ga Al N N N N Ga Ga Ga Al N N N N Ga Ga Ga Al N N N N Ga Ga Ga Al N N N N Ga Ga Ga Al N N N N Ga Ga Ga Al N N N N Ga Ga Ga Al N N N N Pt Co Pt Co Pt Co Pt Co Pt Co Pt Co Pt Co Pt Co Pt Co Pt Co Pt Co Pt Co Pt Co Pt Co Pt Co Pt Co Pt Co Pt Co Pt Co Pt Co Pt Co Pt Co Pt Co Pt Co Pt Co Pt Co Pt Co Pt Co Pt Co Pt Co Pt Co Pt Co", "substrate_atoms": 96, "positions_from_the_learned_potential_A": [[2.54, 5.03, 7.16], [1.08, 2.45, 7.18], [2.56, 10.17, 7.17], [1.09, 7.61, 7.2], [2.76, 3.22, 7.02], [0.88, 0.65, 6.91], [2.71, 8.36, 6.97], [0.9, 5.85, 6.96], [5.45, 0.0, 8.48], [3.67, 7.72, 8.49], [5.46, 5.15, 8.48], [3.66, 2.59, 8.51], [0.04, 8.32, 8.55], [3.65, 5.78, 8.52], [5.44, 3.2, 8.53], [3.65, 0.69, 8.52], [2.73, 5.14, 10.13], [0.92, 2.58, 10.14], [2.74, 0.01, 10.14], [0.92, 7.72, 10.14], [2.78, 3.17, 10.12], [0.9, 0.63, 10.1], [2.71, 8.34, 10.11], [0.91, 5.81, 10.11], [5.48, 10.27, 11.7], [3.65, 7.72, 11.7], [0.01, 5.16, 11.7], [3.65, 2.59, 11.7], [0.04, 8.31, 11.7], [3.65, 5.77, 11.7], [5.44, 3.21, 11.7], [3.66, 0.69, 11.7], [2.74, 5.14, 13.28], [0.91, 2.58, 13.28], [2.75, 0.02, 13.28], [0.92, 7.72, 13.28], [2.78, 3.17, 13.28], [0.91, 0.64, 13.28], [2.7, 8.34, 13.28], [0.92, 5.83, 13.28], [5.48, 10.27, 14.86], [3.65, 7.72, 14.86], [0.01, 5.16, 14.86], [3.65, 2.59, 14.86], [0.04, 8.31, 14.86], [3.65, 5.77, 14.86], [5.44, 3.21, 14.86], [3.66, 0.69, 14.86], [2.74, 5.14, 16.44], [0.91, 2.58, 16.44], [2.75, 0.02, 16.44], [0.92, 7.72, 16.44], [2.78, 3.17, 16.44], [0.91, 0.64, 16.44], [2.7, 8.34, 16.44], [0.92, 5.83, 16.44], [5.48, 10.27, 18.02], [3.65, 7.72, 18.02], [0.01, 5.16, 18.02], [3.65, 2.59, 18.02], [0.04, 8.31, 18.02], [3.65, 5.77, 18.02], [5.44, 3.21, 18.02], [3.66, 0.69, 18.02], [2.73, 5.14, 19.6], [0.92, 2.59, 19.59], [2.74, 0.02, 19.59], [0.92, 7.73, 19.59], [2.78, 3.18, 19.59], [0.92, 0.64, 19.59], [2.71, 8.34, 19.59], [0.92, 5.83, 19.6], [5.46, 0.0, 21.14], [3.67, 7.72, 21.14], [5.46, 5.15, 21.14], [3.67, 2.59, 21.14], [0.05, 8.32, 21.18], [3.63, 5.78, 21.2], [5.46, 3.2, 21.19], [3.65, 0.69, 21.19], [2.69, 5.15, 22.79], [0.97, 2.6, 22.77], [2.71, 0.03, 22.76], [0.95, 7.73, 22.76], [2.8, 3.2, 22.7], [0.9, 0.66, 22.71], [2.72, 8.35, 22.72], [0.89, 5.84, 22.72], [5.41, 0.08, 24.23], [3.71, 7.79, 24.25], [5.41, 5.21, 24.23], [3.75, 2.62, 24.18], [0.1, 8.3, 24.34], [3.53, 5.62, 24.47], [0.06, 3.16, 24.38], [3.59, 0.71, 24.34], [4.56, 5.32, 39.17], [3.19, 6.6, 37.3], [4.56, 5.32, 35.43], [3.19, 6.6, 33.56], [4.56, 5.32, 31.69], [3.19, 6.6, 29.82], [4.56, 5.32, 27.95], [3.19, 6.6, 26.08], [4.56, 2.75, 39.17], [3.19, 4.03, 37.3], [4.56, 2.75, 35.43], [3.19, 4.03, 33.56], [4.56, 2.75, 31.69], [3.19, 4.03, 29.82], [4.56, 2.75, 27.95], [3.19, 4.03, 26.08], [4.56, 0.18, 39.17], [3.19, 1.46, 37.3], [4.56, 0.18, 35.43], [3.19, 1.46, 33.56], [4.56, 0.18, 31.69], [3.19, 1.46, 29.82], [4.56, 0.18, 27.95], [3.19, 1.46, 26.08], [4.56, 7.89, 39.17], [3.19, 9.17, 37.3], [4.56, 7.89, 35.43], [3.19, 9.17, 33.56], [4.56, 7.89, 31.69], [3.19, 9.17, 29.82], [4.56, 7.89, 27.95], [3.19, 9.17, 26.08], [1.82, 5.32, 39.17], [0.45, 6.6, 37.3], [1.82, 5.32, 35.43], [0.45, 6.6, 33.56], [1.82, 5.32, 31.69], [0.45, 6.6, 29.82], [1.82, 5.32, 27.95], [0.45, 6.6, 26.08], [1.82, 2.75, 39.17], [0.45, 4.03, 37.3], [1.82, 2.75, 35.43], [0.45, 4.03, 33.56], [1.82, 2.75, 31.69], [0.45, 4.03, 29.82], [1.82, 2.75, 27.95], [0.45, 4.03, 26.08], [1.82, 0.18, 39.17], [0.45, 1.46, 37.3], [1.82, 0.18, 35.43], [0.45, 1.46, 33.56], [1.82, 0.18, 31.69], [0.45, 1.46, 29.82], [1.82, 0.18, 27.95], [0.45, 1.46, 26.08], [1.82, 7.89, 39.17], [0.45, 9.17, 37.3], [1.82, 7.89, 35.43], [0.45, 9.17, 33.56], [1.82, 7.89, 31.69], [0.45, 9.17, 29.82], [1.82, 7.89, 27.95], [0.45, 9.17, 26.08]], "relaxed_positions_A": [[2.54, 5.03, 7.16], [1.08, 2.45, 7.18], [2.56, 10.17, 7.17], [1.09, 7.61, 7.2], [2.76, 3.22, 7.02], [0.88, 0.65, 6.91], [2.71, 8.36, 6.97], [0.9, 5.85, 6.96], [5.45, 0.0, 8.48], [3.67, 7.72, 8.49], [5.46, 5.15, 8.48], [3.66, 2.59, 8.51], [0.04, 8.32, 8.55], [3.65, 5.78, 8.52], [5.44, 3.2, 8.53], [3.65, 0.69, 8.52], [2.73, 5.14, 10.13], [0.92, 2.58, 10.14], [2.74, 0.01, 10.14], [0.92, 7.72, 10.14], [2.78, 3.17, 10.12], [0.9, 0.63, 10.1], [2.71, 8.34, 10.11], [0.91, 5.81, 10.11], [5.48, 10.27, 11.7], [3.65, 7.72, 11.7], [0.01, 5.16, 11.7], [3.65, 2.59, 11.7], [0.04, 8.31, 11.7], [3.65, 5.77, 11.7], [5.44, 3.21, 11.7], [3.66, 0.69, 11.7], [2.74, 5.14, 13.28], [0.91, 2.58, 13.28], [2.75, 0.02, 13.28], [0.92, 7.72, 13.28], [2.78, 3.17, 13.28], [0.91, 0.64, 13.28], [2.7, 8.34, 13.28], [0.92, 5.83, 13.28], [5.48, 10.27, 14.86], [3.65, 7.72, 14.86], [0.01, 5.16, 14.86], [3.65, 2.59, 14.86], [0.04, 8.31, 14.86], [3.65, 5.77, 14.86], [5.44, 3.21, 14.86], [3.66, 0.69, 14.86], [2.74, 5.14, 16.44], [0.91, 2.58, 16.44], [2.75, 0.02, 16.44], [0.92, 7.72, 16.44], [2.78, 3.17, 16.44], [0.91, 0.64, 16.44], [2.7, 8.34, 16.44], [0.92, 5.83, 16.44], [5.48, 10.27, 18.02], [3.65, 7.72, 18.02], [0.01, 5.16, 18.02], [3.65, 2.59, 18.02], [0.04, 8.31, 18.02], [3.65, 5.77, 18.02], [5.44, 3.21, 18.02], [3.66, 0.69, 18.02], [2.74, 5.13, 19.6], [0.92, 2.58, 19.59], [2.74, 0.02, 19.59], [0.92, 7.72, 19.59], [2.78, 3.18, 19.58], [0.92, 0.64, 19.59], [2.71, 8.34, 19.59], [0.92, 5.82, 19.59], [5.46, -0.01, 21.15], [3.67, 7.71, 21.15], [5.47, 5.14, 21.15], [3.67, 2.58, 21.14], [0.05, 8.31, 21.17], [3.64, 5.77, 21.19], [5.45, 3.2, 21.18], [3.65, 0.68, 21.18], [2.71, 5.14, 22.79], [0.95, 2.58, 22.77], [2.72, 0.01, 22.77], [0.93, 7.72, 22.76], [2.79, 3.19, 22.69], [0.91, 0.64, 22.71], [2.71, 8.33, 22.72], [0.91, 5.82, 22.72], [5.44, 0.02, 24.25], [3.68, 7.73, 24.26], [5.44, 5.17, 24.26], [3.74, 2.57, 24.19], [0.05, 8.29, 24.32], [3.59, 5.69, 24.42], [0.02, 3.17, 24.35], [3.62, 0.68, 24.34], [4.55, 5.33, 39.23], [3.18, 6.62, 37.36], [4.55, 5.33, 35.49], [3.18, 6.62, 33.62], [4.55, 5.33, 31.75], [3.23, 6.61, 29.88], [4.6, 5.36, 27.94], [2.98, 6.59, 26.18], [4.55, 2.76, 39.23], [3.18, 4.05, 37.36], [4.55, 2.76, 35.49], [3.18, 4.05, 33.62], [4.55, 2.76, 31.75], [3.21, 4.06, 29.88], [4.51, 2.79, 27.93], [3.14, 4.13, 26.11], [4.55, 0.2, 39.23], [3.18, 1.48, 37.36], [4.55, 0.2, 35.49], [3.18, 1.48, 33.62], [4.55, 0.2, 31.75], [3.23, 1.48, 29.88], [4.59, 0.22, 27.94], [2.97, 1.46, 26.16], [4.55, 7.9, 39.23], [3.18, 9.19, 37.36], [4.55, 7.9, 35.49], [3.18, 9.19, 33.62], [4.55, 7.9, 31.75], [3.21, 9.2, 29.88], [4.51, 7.93, 27.95], [3.13, 9.25, 26.14], [1.81, 5.33, 39.23], [0.45, 6.62, 37.36], [1.81, 5.33, 35.49], [0.45, 6.62, 33.62], [1.81, 5.33, 31.75], [0.42, 6.63, 29.88], [1.84, 5.33, 28.06], [0.51, 6.68, 26.13], [1.81, 2.76, 39.23], [0.45, 4.05, 37.36], [1.81, 2.76, 35.49], [0.45, 4.05, 33.62], [1.81, 2.76, 31.75], [0.4, 4.04, 29.88], [1.8, 2.76, 28.07], [0.68, 4.0, 26.16], [1.81, 0.2, 39.23], [0.45, 1.48, 37.36], [1.81, 0.2, 35.49], [0.45, 1.48, 33.62], [1.81, 0.2, 31.75], [0.42, 1.49, 29.88], [1.83, 0.19, 28.06], [0.5, 1.55, 26.13], [1.82, 7.9, 39.23], [0.45, 9.19, 37.36], [1.82, 7.9, 35.49], [0.45, 9.19, 33.62], [1.82, 7.9, 31.75], [0.41, 9.19, 29.88], [1.79, 7.9, 28.07], [0.64, 9.13, 26.17]], "largest_force_eV_per_A": 0.071}, "run_times": ["structure search with the learned potential PET-MAD and D3 (160 atoms): 402 s on 16 vCPUs (AMD EPYC).", "r²SCAN+rVV10 potentials and edges of a bulk crystal in our DFT code (8 atoms): 8 s on 16 vCPUs (Intel Xeon).", "HSE06 band edges of a bulk crystal in our DFT code (8 atoms): 14 s on 16 vCPUs (Intel Xeon).", "r²SCAN+rVV10 relaxation of a slab in our DFT code, 5 runs (64 to 160 atoms): 136 to 4,011 s each on 16 vCPUs (Intel Xeon).", "r²SCAN+rVV10 single point of a slab in our DFT code, 2 runs (160 atoms): 759 to 1,535 s each on 60 vCPUs (Intel Xeon).", "r²SCAN+rVV10 single point of a slab in our DFT code, 3 runs (64 to 96 atoms): 105 to 766 s each on 16 vCPUs (Intel Xeon)."]}